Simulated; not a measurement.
{"title": "Diffusion of Mo through CoSi₂, as an interstitial", "series": ["Guests in CoSi₂, between the sites", "Mo in silicides, between the sites"], "method": "Plane-wave PAW DFT in our DFT code, in a neutral periodic cell of the ideal crystal, of fixed size, at 0 K, with no zero-point energy or spin–orbit coupling. The learned potential PET-OMat-S 1.0 proposed starting structures, and gives none of the values. r²SCAN relaxed them with quicker settings: a 2×2×2 k-mesh, a smearing of 0.2 eV, coarser grids, larger cores for a host's late metals, and plane waves that fade out around 390 eV. r²SCAN's energies are single points at those structures, on a 5×5×5 mesh (interpolated from a coarser one) with that cutoff at 510 eV and a search for lower electronic and magnetic states, and are extrapolated from a smearing of 0.1 eV to none. PBEsol, RPBE and optB86b-vdW gave single points on the coarse mesh, with spin only where r²SCAN has moments and with those structures stretched to each one's own lattice, and take r²SCAN's correction for the mesh.", "search": "The potential found 21 forms and tried 80 paths between them. r²SCAN then made 21 relaxations, screened the saddles that could matter by single points, and made 5 climbing-image elastic bands, from bent starts. No saddle's vibrations were calculated. The search lets the guest push out a host atom that stays near, but adds no other defect to the ideal crystal. This is diffusion through the perfect lattice, while in a real film grain boundaries are often much faster.", "definitions": "The migration barrier is the highest saddle of the lowest path found on which the guest can travel without end, over the defect's lowest form. The highest saddle over the guest's own element is the solution energy plus the barrier. The guest comes from body-centred cubic Mo. A relaxation volume is by how much the defect would swell a free crystal, and directions are on the conventional cell's three axes.", "known_errors": "Interstitials' barriers in compounds haven't been checked against measurements. In tests, a final mesh 1.6 times as dense moved 9 barriers by 0.01 eV on average (0.4% of their size, and 0.03 eV at most), and 21 vacancies' formation energies by 0.03 eV on average (1.4% of their size, and 0.13 eV at most). Cells of twice the size moved 14 barriers by 0.09 eV on average (3.0% of their size, and 0.39 eV at most), and 12 vacancies' formation energies by 0.07 eV on average (2.3% of their size, and 0.29 eV at most). VASP in our DFT code's place moved 7 barriers by 0.01 eV on average (0.3% of their size, and 0.02 eV at most), and 4 vacancies' formation energies by 0.01 eV on average (0.3% of their size, and 0.02 eV at most). The search can miss a lower path or form. Of 53 routes that a test searched again, twice as hard and with other potentials, 4 ended with a saddle or a resting form over 0.1 eV lower, and 2 with one that much higher, by up to 23% of the barrier. ", "host": {"name": "CoSi₂", "structure": "fluorite", "space_group": "Fm-3m (225)", "r²SCAN lattice constants, Å": [5.316, 5.316, 5.316], "r²SCAN bulk modulus, GPa": 197, "supercell": "192 sites, at least 15.04 Å from their images", "formation energy, eV per atom": {"r²SCAN": -0.41, "PBEsol": -0.58, "RPBE": -0.41, "optB86b-vdW": -0.45}, "r²SCAN mean Bader charges, e": {"Co": -1.16, "Si": 0.58}, "r²SCAN chemical potentials, in eV from the pure elements'": {"Co-rich": {"Co": 0.0, "Si": -0.62}, "Si-rich": {"Co": -1.23, "Si": 0.0}}}, "values": {"migration barrier, eV": {"r²SCAN": 2.86, "PBEsol": 2.83, "RPBE": 2.69, "optB86b-vdW": 2.78}, "solution energy, eV": {"r²SCAN": 0.33, "PBEsol": 0.17, "RPBE": 0.22, "optB86b-vdW": 0.33}, "highest saddle over the guest's own element, eV": {"r²SCAN": 3.19, "PBEsol": 3.0, "RPBE": 2.92, "optB86b-vdW": 3.11}, "directions": "That barrier is for travel in all three dimensions.", "agreement": "r²SCAN, PBEsol, RPBE and optB86b-vdW put the migration barrier from 2.69 to 2.86 eV, a spread of 6% of r²SCAN's value."}, "rates": {"about": "Each is log₁₀ of a rate in s⁻¹, as ν exp(−E/kT) with that functional's energy. ν is 4.1 THz, the frequency in a sine-shaped well of the limiting hop's r²SCAN height, length and mass. That leaves out the entropy and the number of equivalent hops, which can add two or more decades, and an error of 0.1 eV is 0.75 decades at 400 °C.", "one interstitial's passages over the highest saddle": {"100 °C": {"r²SCAN": -26.0, "PBEsol": -25.5, "RPBE": -23.8, "optB86b-vdW": -24.9}, "400 °C": {"r²SCAN": -8.8, "PBEsol": -8.5, "RPBE": -7.5, "optB86b-vdW": -8.2}, "800 °C": {"r²SCAN": -0.8, "PBEsol": -0.7, "RPBE": -0.0, "optB86b-vdW": -0.4}}}, "the lowest form, in r²SCAN": {"form": "The guest lies off the sites, 2.3 Å from the nearest.", "guest's nearest atoms' distances, Å": {"Si": [2.47, 2.47, 2.47, 2.47, 2.47, 2.47, 2.47, 2.47], "Co": [2.65, 2.65, 2.65, 2.65, 2.65, 2.65]}, "guest's Bader charge, e": 0.3, "guest's Bader volume, Å³": 12.2, "guest's moment, μB": 0.0, "relaxation volume, Å³": 13.4, "atoms around the guest (x y z from it, Å)": "Si -1.43 -1.43 -1.43; Si 1.43 1.43 1.43; Si 1.42 -1.43 -1.43; Si -1.43 -1.43 1.42; Si 1.43 -1.42 1.43; Si -1.42 1.43 1.43; Si -1.43 1.42 -1.43; Si 1.43 1.43 -1.42; Co 0.00 -2.65 0.00; Co 0.00 0.00 -2.65; Co 0.00 0.00 2.65; Co -2.65 0.00 0.00; Co 2.65 0.00 0.00; Co 0.00 2.65 0.00"}, "the highest saddle, in r²SCAN": {"on a hop in which": "the guest moves 1.96 Å", "guest's nearest atoms' distances, Å": {"Si": [2.34, 2.34, 2.35, 2.35], "Co": [2.82, 2.82, 2.84, 2.85, 2.98]}, "guest's Bader charge, e": 0.08, "guest's Bader volume, Å³": 15.8, "guest's moment, μB": 0.0, "relaxation volume, Å³": 14.9, "atoms around the guest (x y z from it, Å)": "Si 0.20 1.64 -1.65; Si 0.20 1.64 1.65; Si 0.11 -1.61 1.70; Si 0.11 -1.62 -1.70; Co -1.02 2.63 0.00; Co -1.01 -2.64 0.00; Co -1.04 0.02 -2.65; Co -1.05 0.02 2.65; Co 1.55 -2.55 0.00; Si -2.41 1.33 -1.32; Si -2.41 1.33 1.33; Si -2.43 -1.33 -1.34; Si -2.43 -1.33 1.34; Si 2.74 1.33 -1.32; Si 2.74 1.34 1.33"}, "path": {"about": "Energies here are r²SCAN's with the quicker settings, over form A, which is the lowest with the final ones. These hops can be repeated without end, and each round advances the guest by 3.76 Å along [1 -1 0] on average.", "forms": {"A": {"energy, eV": 0.0, "form": "The guest lies off the sites, 2.3 Å from the nearest."}, "B": {"energy, eV": 1.51, "form": "The guest lies off the sites, 2.25 Å from the nearest. Empty or shared site: Co (2.6 Å from the guest). An atom of Co (3.7 Å from the guest) lies off the sites, 2.36 Å from an atom of Si."}, "C": {"energy, eV": 1.68, "form": "The guest is on a site of Co, 0.63 Å from its centre. An atom of Co (2.8 Å from the guest) lies off the sites, 2.39 Å from an atom of Si."}}, "hops": [{"from": "A", "to": "B", "in which": "an atom of Co moves 2.63 Å", "top, eV": 2.26}, {"from": "B", "to": "C", "in which": "the guest moves 1.96 Å", "top, eV": 2.82}, {"from": "C", "to": "C", "in which": "the guest moves 0.89 Å", "top, eV": 1.8}, {"from": "C", "to": "B", "in which": "the guest moves 1.96 Å", "top, eV": 2.82}, {"from": "B", "to": "A", "in which": "an atom of Co moves 2.63 Å", "top, eV": 2.26}]}, "run_times": ["r²SCAN relaxation of the perfect supercell, in our DFT code (192 atoms): 121 s on 16 vCPUs (AMD EPYC).", "r²SCAN single points at the full cutoff, on the fine mesh with a search for lower electronic states, and on the coarse mesh, in our DFT code, 3 runs (192 to 193 atoms): 877 to 1,278 s each on 32 vCPUs (AMD EPYC, Intel Xeon).", "single points in PBEsol, RPBE, optB86b-vdW, in our DFT code, 2 runs (192 to 193 atoms): 211 to 940 s each on 8 vCPUs (AMD EPYC).", "relaxations of a reference crystal or molecule in each functional, in our DFT code, 8 runs (1 to 8 atoms): 6 to 29 s each on 8 vCPUs (AMD EPYC).", "a search for forms and paths with the learned potential PET-OMat-S 1.0, which only proposes structures (193 atoms): 2,269 s on 8 vCPUs (AMD EPYC).", "a stretch of the search for the lowest path, which is many r²SCAN relaxations and elastic bands, in our DFT code, 6 runs (193 atoms): 1,384 to 5,281 s each on 16 vCPUs (AMD EPYC)."]}